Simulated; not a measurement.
{"series": "The slip by 1/6[1 1 -2] on (1 1 1), in the glide set in zinc-blende InSb, by biaxial strain", "what_changes": "the biaxial strain", "about": "These values are gathered from the members' own records, and the series may have further members that aren't given here. A pair of members is compared in the methods that have both. The methods disagree on it if two put it in opposite orders, each by more than any stated margin, and it's otherwise too close to tell if one is within that margin. Signs are counted likewise. A percentage is null where the mean size is within the margin. Agreement between methods doesn't show that they're right.", "quantities": [{"quantity": "the highest energy on the straight path, in mJ/m²", "methods_and_checks": [{"for": ["−2% of biaxial strain", "+2% of biaxial strain"], "about": "r²SCAN relaxed a member in the DFT code, with plane waves and PAW, and any other functional is a single point on that structure, scaled to its own volume but for HSE06 and TASK. The strain lies in the fault's plane, and the crystal is free along the normal. The energy of slip hasn't been checked against measurements. The effect of strain or of carriers hasn't been checked against measurements."}, {"for": ["none"], "about": "r²SCAN relaxed a member in the DFT code, with plane waves and PAW, and any other functional is a single point on that structure, scaled to its own volume but for HSE06 and TASK. The energy of slip hasn't been checked against measurements."}], "members": [{"member": "−2% of biaxial strain", "note": "In HSE06 the DFT code warned of gap_may_close and small_band_overlap. That is a numerical caution on a cell with little or no gap, and not a finding.", "r2SCAN": 969.0, "HSE06": 991.0, "PBEsol": 935.0, "LDA": 992.0}, {"member": "none", "note": "In HSE06 the DFT code warned of gap_may_close. That is a numerical caution on a cell with little or no gap, and not a finding.", "r2SCAN": 912.0, "HSE06": 929.0, "PBEsol": 887.0, "LDA": 942.0}, {"member": "+2% of biaxial strain", "note": "In HSE06 the DFT code warned of gap_may_close. That is a numerical caution on a cell with little or no gap, and not a finding.", "r2SCAN": 840.0, "HSE06": 857.0, "PBEsol": 822.0, "LDA": 874.0}], "agreement": {"margin": 5.0, "all methods": {"on_each_member's_sign": {"agree": 3, "disagree": 0}, "on_each_pair's_order": {"agree": 3, "disagree": 0}}, "HSE06 against r2SCAN": {"on_each_member's_sign": {"agree": 3, "disagree": 0}, "on_each_pair's_order": {"agree": 3, "disagree": 0}, "mean_difference": 18.7, "mean_absolute_difference_as_percent_of_the_mean_size": 2.1, "mean_absolute_difference_in_changes_between_members_as_percent_of_their_mean_size": 3.9}, "PBEsol against r2SCAN": {"on_each_member's_sign": {"agree": 3, "disagree": 0}, "on_each_pair's_order": {"agree": 3, "disagree": 0}, "mean_difference": -25.7, "mean_absolute_difference_as_percent_of_the_mean_size": 2.8, "mean_absolute_difference_in_changes_between_members_as_percent_of_their_mean_size": 12.4}, "LDA against r2SCAN": {"on_each_member's_sign": {"agree": 3, "disagree": 0}, "on_each_pair's_order": {"agree": 3, "disagree": 0}, "mean_difference": 29.0, "mean_absolute_difference_as_percent_of_the_mean_size": 3.2, "mean_absolute_difference_in_changes_between_members_as_percent_of_their_mean_size": 8.5}}}]}